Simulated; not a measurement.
{"title": "Diffusion of Sb through C49 TiSi₂, as an interstitial", "series": ["Guests in C49 TiSi₂, between the sites", "Sb in silicides, between the sites"], "method": "Plane-wave PAW DFT in our DFT code, in a neutral periodic cell of the ideal crystal, of fixed size, at 0 K, with no zero-point energy or spin–orbit coupling. The learned potential PET-OMat-S 1.0 proposed starting structures, and gives none of the values. r²SCAN relaxed them with quicker settings: a 2×2×2 k-mesh, a smearing of 0.2 eV, coarser grids, larger cores for a host's late metals, and plane waves that fade out around 390 eV. r²SCAN's energies are single points at those structures, on a 5×5×5 mesh (interpolated from a coarser one) with that cutoff at 390 eV and a search for lower electronic and magnetic states, and are extrapolated from a smearing of 0.1 eV to none. PBEsol, RPBE and optB86b-vdW gave single points on the coarse mesh, with spin only where r²SCAN has moments and with those structures stretched to each one's own lattice, and take r²SCAN's correction for the mesh.", "search": "Since a low form had been set aside, a wider search let a displaced atom go about 6.2 Å from the guest, in place of 4.7. That one isn't kept. In the one that is, the potential found 27 forms and tried 145 paths between them. Over all the searches, r²SCAN made 59 relaxations, screened the saddles that could matter by single points, and made 44 climbing-image elastic bands, from bent starts. No saddle's vibrations were calculated. The search lets the guest push out a host atom that stays near, but adds no other defect to the ideal crystal. This is diffusion through the perfect lattice, while in a real film grain boundaries are often much faster.", "definitions": "The migration barrier is the highest saddle of the lowest path found on which the guest can travel without end, over the defect's lowest form. The highest saddle over the guest's own element is the solution energy plus the barrier. The guest comes from rhombohedral Sb. A relaxation volume is by how much the defect would swell the crystal at a fixed shape (which the bulk modulus also assumes), and directions are on the conventional cell's three axes.", "known_errors": "Interstitials' barriers in compounds haven't been checked against measurements. In tests, a final mesh 1.6 times as dense moved 9 barriers by 0.01 eV on average (0.4% of their size, and 0.03 eV at most), and 21 vacancies' formation energies by 0.03 eV on average (1.4% of their size, and 0.13 eV at most). Cells of twice the size moved 14 barriers by 0.09 eV on average (3.0% of their size, and 0.39 eV at most), and 12 vacancies' formation energies by 0.07 eV on average (2.3% of their size, and 0.29 eV at most). VASP in our DFT code's place moved 7 barriers by 0.01 eV on average (0.3% of their size, and 0.02 eV at most), and 4 vacancies' formation energies by 0.01 eV on average (0.3% of their size, and 0.02 eV at most). The search can miss a lower path or form. Of 53 routes that a test searched again, twice as hard and with other potentials, 4 ended with a saddle or a resting form over 0.1 eV lower, and 2 with one that much higher, by up to 23% of the barrier. ", "host": {"name": "C49 TiSi₂", "structure": "ZrSi₂ type (C49)", "space_group": "Cmcm (63)", "r²SCAN lattice constants, Å": [3.527, 13.514, 3.565], "r²SCAN bulk modulus, GPa": 139, "supercell": "120 sites, at least 13.2 Å from their images", "formation energy, eV per atom": {"r²SCAN": -0.55, "PBEsol": -0.67, "RPBE": -0.52, "optB86b-vdW": -0.57}, "r²SCAN mean Bader charges, e": {"Ti": 1.25, "Si": -0.62}, "r²SCAN chemical potentials, in eV from the pure elements'": {"Ti-rich (where Si vacancies cost nothing)": {"Ti": -0.25, "Si": -0.71}, "Si-rich": {"Ti": -1.66, "Si": 0.0}}}, "values": {"migration barrier, eV": {"r²SCAN": 2.37, "PBEsol": 2.43, "RPBE": 2.22, "optB86b-vdW": 2.35}, "solution energy, eV": {"r²SCAN": 6.31, "PBEsol": 6.15, "RPBE": 5.94, "optB86b-vdW": 6.05}, "highest saddle over the guest's own element, eV": {"r²SCAN": 8.68, "PBEsol": 8.57, "RPBE": 8.16, "optB86b-vdW": 8.4}, "directions": "That barrier is for travel along [0 0 1] or any equivalent.", "migration barrier within the (0 1 0) plane or any equivalent, eV": {"r²SCAN": 2.48, "PBEsol": 2.55, "RPBE": 2.29, "optB86b-vdW": 2.47}, "migration barrier in all three dimensions (an upper bound), eV": {"r²SCAN": 3.94, "PBEsol": 3.86, "RPBE": 3.6, "optB86b-vdW": 3.74}, "agreement": "r²SCAN, PBEsol, RPBE and optB86b-vdW put the migration barrier from 2.22 to 2.43 eV, a spread of 9% of r²SCAN's value."}, "rates": {"about": "Each is log₁₀ of a rate in s⁻¹, as ν exp(−E/kT) with that functional's energy. ν is 2.5 THz, the frequency in a sine-shaped well of the limiting hop's r²SCAN height, length and mass. That leaves out the entropy and the number of equivalent hops, which can add two or more decades, and an error of 0.1 eV is 0.75 decades at 400 °C.", "one interstitial's passages over the highest saddle": {"100 °C": {"r²SCAN": -19.6, "PBEsol": -20.4, "RPBE": -17.5, "optB86b-vdW": -19.3}, "400 °C": {"r²SCAN": -5.3, "PBEsol": -5.8, "RPBE": -4.2, "optB86b-vdW": -5.2}, "800 °C": {"r²SCAN": 1.3, "PBEsol": 1.0, "RPBE": 2.0, "optB86b-vdW": 1.4}}}, "the lowest form, in r²SCAN": {"form": "The guest is on a site of Si, 0.09 Å from its centre. An atom of Si (3.9 Å from the guest) lies off the sites, 2.23 Å from an atom of Si.", "guest's nearest atoms' distances, Å": {"Si": [2.6, 2.76, 3.17, 3.24, 3.24, 3.27, 3.38], "Ti": [2.67, 2.67, 2.71, 2.71, 2.83, 2.83]}, "guest's moment, μB": 0.0, "relaxation volume, Å³": 30.8, "atoms around the guest (x y z from it, Å)": "Si 0.00 -1.73 -1.94; Ti 1.80 0.77 1.81; Ti -1.80 0.77 1.81; Ti -1.80 0.69 -1.90; Ti 1.80 0.69 -1.90; Si 0.00 -2.16 1.71; Ti -1.78 -2.20 -0.09; Ti 1.78 -2.20 -0.09; Si 0.00 2.81 1.47; Si -1.81 2.68 -0.12; Si 1.82 2.68 -0.12; Si 0.00 2.67 -1.89; Si 0.00 -0.43 3.35"}, "the highest saddle, in r²SCAN": {"on a hop in which": "the guest moves 1.94 Å, an atom of Si moves 1.46 Å and an atom of Si moves 1.46 Å", "guest's nearest atoms' distances, Å": {"Si": [2.53, 2.53, 2.75, 2.75], "Ti": [2.59, 2.59, 2.59, 2.59]}, "guest's Bader charge, e": -0.53, "guest's Bader volume, Å³": 20.6, "guest's moment, μB": 0.0, "relaxation volume, Å³": 35.9, "atoms around the guest (x y z from it, Å)": "Si 0.00 2.36 0.91; Si 0.00 -2.36 -0.92; Ti 1.84 -1.57 0.94; Ti 1.84 1.57 -0.94; Ti -1.84 -1.57 0.93; Ti -1.84 1.57 -0.94; Si 0.00 -0.75 2.65; Si 0.00 0.75 -2.65; Ti 1.73 1.45 2.64; Ti -1.74 1.45 2.64; Ti 1.73 -1.45 -2.64; Ti -1.74 -1.45 -2.64"}, "path": {"about": "Energies here are r²SCAN's with the quicker settings, over form A, which is the lowest with the final ones. These hops can be repeated without end, and each round advances the guest by 1.78 Å along [0 0 1] on average.", "forms": {"A": {"energy, eV": 0.0, "form": "The guest is on a site of Si, 0.09 Å from its centre. An atom of Si (3.9 Å from the guest) lies off the sites, 2.23 Å from an atom of Si."}, "B": {"energy, eV": 1.31, "form": "The guest is on a site of Si, 0.07 Å from its centre. Empty or shared site: Si (2.4 Å from the guest). An atom of Si (2.8 Å from the guest) lies off the sites, 2.2 Å from an atom of Si. An atom of Si (2.8 Å from the guest) lies off the sites, 2.2 Å from an atom of Si."}, "C": {"energy, eV": 1.55, "form": "The guest is on a site of Si, 0.1 Å from its centre. Empty or shared sites: Si (2.3 Å from the guest), Si (4.2 Å from the guest). An atom of Si (2.7 Å from the guest) lies off the sites, 2.22 Å from an atom of Ti. An atom of Si (3.0 Å from the guest) lies off the sites, 2.26 Å from an atom of Si. An atom of Si (4.6 Å from the guest) lies off the sites, 2.22 Å from an atom of Si."}, "D": {"energy, eV": 0.66, "form": "The guest is on a site of Si, 0.17 Å from its centre. An atom of Si (4.0 Å from the guest) lies off the sites, 2.21 Å from an atom of Si."}, "E": {"energy, eV": 0.22, "form": "The guest is on a site of Si, 0.05 Å from its centre. An atom of Si (4.2 Å from the guest) lies off the sites, 2.22 Å from an atom of Si."}, "F": {"energy, eV": 0.24, "form": "The guest is on a site of Si, 0.01 Å from its centre. An atom of Si (3.9 Å from the guest) lies off the sites, 2.21 Å from an atom of Si."}, "G": {"energy, eV": 1.62, "form": "The guest is on a site of Si, 0.4 Å from its centre. An atom of Si (2.4 Å from the guest) lies off the sites, 2.23 Å from an atom of Si."}}, "hops": [{"from": "B", "to": "C", "in which": "an atom of Si moves 1.26 Å and an atom of Si moves 1.04 Å", "top, eV": 2.09}, {"from": "C", "to": "D", "in which": "an atom of Si moves 1.8 Å", "top, eV": 1.94}, {"from": "D", "to": "A", "in which": "an atom of Si moves 1.63 Å, an atom of Si moves 1.43 Å and an atom of Si moves 1.18 Å", "top, eV": 0.89}, {"from": "A", "to": "E", "in which": "an atom of Si moves 1.96 Å and an atom of Si moves 1.87 Å", "top, eV": 1.45}, {"from": "E", "to": "F", "in which": "an atom of Si moves 1.91 Å and an atom of Si moves 1.91 Å", "top, eV": 1.53}, {"from": "F", "to": "G", "in which": "an atom of Si moves 1.67 Å and an atom of Si moves 1.66 Å", "top, eV": 1.82}, {"from": "G", "to": "G", "in which": "the guest moves 1.94 Å, an atom of Si moves 1.46 Å and an atom of Si moves 1.46 Å", "top, eV": 2.36}, {"from": "G", "to": "F", "in which": "an atom of Si moves 1.67 Å and an atom of Si moves 1.66 Å", "top, eV": 1.82}, {"from": "F", "to": "E", "in which": "an atom of Si moves 1.91 Å and an atom of Si moves 1.91 Å", "top, eV": 1.53}, {"from": "E", "to": "A", "in which": "an atom of Si moves 1.96 Å and an atom of Si moves 1.87 Å", "top, eV": 1.45}, {"from": "A", "to": "D", "in which": "an atom of Si moves 1.63 Å, an atom of Si moves 1.43 Å and an atom of Si moves 1.18 Å", "top, eV": 0.89}, {"from": "D", "to": "C", "in which": "an atom of Si moves 1.8 Å", "top, eV": 1.94}, {"from": "C", "to": "B", "in which": "an atom of Si moves 1.26 Å and an atom of Si moves 1.04 Å", "top, eV": 2.09}]}, "run_times": ["r²SCAN relaxation of the perfect supercell, in our DFT code (120 atoms): 64 s on 16 vCPUs (AMD EPYC).", "r²SCAN single points at the full cutoff, on the fine mesh with a search for lower electronic states, and on the coarse mesh, in our DFT code, 6 runs (120 to 121 atoms): 25 to 37 s each on one H100.", "single points in PBEsol, RPBE, optB86b-vdW, in our DFT code, 2 runs (120 to 121 atoms): 12 to 25 s each on one H100.", "relaxations of a reference crystal or molecule in each functional, in our DFT code, 8 runs (2 to 8 atoms): 5 to 69 s each on 8 vCPUs (AMD EPYC).", "a search for forms and paths with the learned potential PET-OMat-S 1.0, which only proposes structures, 2 runs (121 atoms): 1,996 to 2,276 s each on 8 vCPUs (AMD EPYC).", "a stretch of the search for the lowest path, which is many r²SCAN relaxations and elastic bands, in our DFT code, 2 runs (121 atoms): 542 to 651 s each on one H100."]}